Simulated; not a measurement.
{"formula": "Lu15ScO24", "space_group": "C2", "property": "lattice thermal conductivity", "of": {"temperature_K": 600}, "method": {"name": "the phonons' Boltzmann equation with three-phonon, four-phonon and isotope scattering, and wave-like tunnelling between branches, on forces from r²SCAN", "program": "The DFT code, phono3py 4.13 and FourPhonon 1.3, with our own scripts for the force constants", "known_error": "In our test of r²SCAN near 300 K on 44 crystals that are bonded in three dimensions, it lay typically 13% above single crystals' measured values and 50% above polycrystals', and one in ten was off by a factor of 2."}, "notes": ["Lu and Sc are ordered here on sites with like surroundings, over which a real sample may mix them at random. The conductivity is the ordered model's. Scattering by disorder is left out, so the disordered alloy's may be several times lower, above all where it mixes unlike masses.", "The conductivity is a mean over directions, for the perfect lattice as it is at 0 K, whether or not that survives to this temperature.", "The force constants were fitted to the forces in 142 randomly displaced supercells, with Born charges found by perturbation theory with r²SCAN.", "The strongest bonds set the cubic forces' share, which says little of a loosely held atom.", "The carriers' medians are weighted by the heat that each mode carries, and that of the free path needn't be the product of the other two. These medians follow whichever modes still carry the heat, so more scattering can raise them.", "Branches are counted from the lowest at each wavevector.", "The phonons' mesh has 150 wavevectors, and a listed mode's share of the heat is that of all its equivalent wavevectors together. The modes nearest Γ also stand for the longer waves that the mesh misses, so their shares, and those of the lowest frequencies, depend on the mesh.", "Tunnelling between branches is in the conductivity, and is left out of the shares of the heat and of the medians.", "An element's sites are numbered in the order in which the structure lists them.", "Wavevectors q are in the reciprocal axes of the conventional cell.", "The remaining notes are on the crystal's structure and ground state.", "The gap in r²SCAN is typically 20 to 30% too narrow, by our tests."], "structure": {"cell": {"a": 14.585, "b": 10.322, "c": 10.327, "beta": 134.9}, "sites": [["Lu", "2a", 0, -0.0006, 0], ["Lu", "2a", 0, 0.5, 0], ["Lu", "2b", 0, 0.0658, 0.5], ["Lu", "4c", 0.0004, 0.7814, 0.7491], ["Lu", "4c", 0.0014, 0.2846, 0.75], ["Lu", "4c", 0.2157, 0.5337, 0.4672], ["Lu", "4c", 0.2178, 0.0324, 0.9685], ["Lu", "4c", 0.2488, 0.2844, 0.7155], ["Lu", "4c", 0.249, 0.7815, 0.781], ["Sc", "2b", 0, 0.5666, 0.5], ["O", "4c", 0.0938, 0.4173, 0.4893], ["O", "4c", 0.0978, 0.1533, 0.9892], ["O", "4c", 0.0979, 0.6531, 0.2063], ["O", "4c", 0.0978, 0.9123, 0.706], ["O", "4c", 0.1269, 0.6364, 0.7748], ["O", "4c", 0.1298, 0.1429, 0.4767], ["O", "4c", 0.1302, 0.4245, 0.9788], ["O", "4c", 0.1303, 0.9246, 0.2834], ["O", "4c", 0.1376, 0.6837, 0.5202], ["O", "4c", 0.1416, 0.8794, 0.0211], ["O", "4c", 0.1427, 0.1847, 0.7629], ["O", "4c", 0.1426, 0.3797, 0.2645]], "relaxed_in": "r²SCAN", "starting_structure": "a guess, made by putting other elements into another crystal's structure, and relaxing or resizing it with learned potentials"}, "values": {"conductivity_W_per_m_K": 5.2, "conductivity_by_axis_W_per_m_K": {"a": 4.9, "b": 5.1, "c": 5.2}, "principal_conductivities_W_per_m_K": [4.9, 5.1, 5.5], "isotopically_pure_conductivity_W_per_m_K": 5.2, "conductivity_in_100_nm_grains_W_per_m_K": 3.3, "conductivity_by_axis_within_one_100_nm_grain_W_per_m_K": {"a": 3.2, "b": 3.3, "c": 3.3}, "frequency_below_which_heat_is_carried_in_100_nm_grains_cm-1": {"50%": 57, "90%": 123}, "percent_of_heat_by_the_lowest_three_branches_in_100_nm_grains": 67, "lattice_thermal_diffusivity_mm2_per_s": 1.8, "isochoric_heat_capacity_MJ_per_m3_K": 2.84, "heat_carriers": {"median_free_path_nm": 66, "median_speed_km_per_s": 2.6, "median_lifetime_ps": 19, "percent_of_heat_capacity_that_carries_half_the_heat": 0.41}, "frequency_below_which_heat_is_carried_cm-1": {"50%": 49, "90%": 95}, "percent_of_heat_by_frequency_cm-1": {"0 to 40": 34, "40 to 60": 33, "60 to 80": 17, "80 to 100": 7, "100 to 120": 3, "120 to 140": 2, "over 140": 4}, "percent_of_heat_by_branch": {"1": 30, "2": 24, "3": 26, "4": 3, "5": 1, "6": 2, "7 to 120": 14}, "modes_that_carry_the_most_heat": [{"branch": 3, "at": "q = (0, 1/5, 0)", "equivalent_wavevectors": 2, "frequency_cm-1": 33, "speed_km_per_s": 5.1, "lifetime_ps": 56, "percent_of_heat": 4.7}, {"branch": 3, "at": "q = (1/3, 0, −1/5)", "equivalent_wavevectors": 2, "frequency_cm-1": 41, "speed_km_per_s": 5.2, "lifetime_ps": 27, "percent_of_heat": 3.0}, {"branch": 3, "at": "q = (1/3, 1/5, −1/5)", "equivalent_wavevectors": 4, "frequency_cm-1": 54, "speed_km_per_s": 5.2, "lifetime_ps": 16, "percent_of_heat": 2.9}, {"branch": 1, "at": "q = (1/3, 0, −1/5)", "equivalent_wavevectors": 2, "frequency_cm-1": 21, "speed_km_per_s": 2.7, "lifetime_ps": 100, "percent_of_heat": 2.9}, {"branch": 3, "at": "q = (0, 0, 1/5)", "equivalent_wavevectors": 2, "frequency_cm-1": 49, "speed_km_per_s": 5.1, "lifetime_ps": 22, "percent_of_heat": 2.9}, {"branch": 1, "at": "q = (0, 0, 1/5)", "equivalent_wavevectors": 2, "frequency_cm-1": 24, "speed_km_per_s": 2.6, "lifetime_ps": 85, "percent_of_heat": 2.8}, {"branch": 3, "at": "q = (0, 1/5, 1/5)", "equivalent_wavevectors": 4, "frequency_cm-1": 60, "speed_km_per_s": 5.1, "lifetime_ps": 13, "percent_of_heat": 2.7}, {"branch": 3, "at": "q = (1/3, 0, 0)", "equivalent_wavevectors": 2, "frequency_cm-1": 55, "speed_km_per_s": 5.0, "lifetime_ps": 25, "percent_of_heat": 2.7}], "heat_capacity_weighted_anharmonic_linewidth_percent_of_frequency": 3.1, "cubic_forces_at_classical_thermal_displacements_percent_of_harmonic": 20, "four_phonon_percent_of_heat_carrying_phonons_scattering": 5, "tunnelling_percent_of_conductivity": 14}, "ground_state": {"method": "r²SCAN", "program": "dft", "energy_above_hull_meV_per_atom": 4, "magnetic_order": "none"}, "notes_on_the_results": {"notes": ["The direction of the lowest principal value lies along a.", "The conductivity would be 4% higher without four-phonon scattering, and unchanged in the relaxation-time approximation.", "Our own correction for the longest sound waves, which phono3py's mesh samples poorly, gives 17% of the conductivity.", "The grains' walls are taken to scatter every phonon. The conductivity in grains includes 0.75 W/(m K) of tunnelling, which was calculated again with the walls' scattering added to the modes' widths. The values by axis within one grain include tunnelling.", "Tunnelling isn't calculated again for the mean values without four-phonon scattering and with one isotope of each element, but is held at 0.74 W/(m K).", "By the fitted force constants, the lowest optical mode at Γ is 82 cm⁻¹, with 96% of its kinetic energy on Lu (41% on Lu5 and 30% on Lu4); and the lowest mode of the waves that double the cell, at q = (1/2, 1/2, 0), is 55 cm⁻¹, with 91% of its kinetic energy on Lu (17% on Lu5 and 13% on Lu7). A mode can be low because its atoms are heavy, so these shares needn't show which atom is held most loosely.", "A separate calculation of its harmonic spectrum, by frozen waves, found no imaginary mode at its own wavevectors."]}, "run_times": {"this_property": ["Drawing of randomly displaced supercells: 10 s on 4 vCPUs (Intel Xeon).", "r²SCAN single point, 146 runs: from 13 s (200 atoms, 1 k-point) to 3.3 min (200 atoms, 4 k-points) on 16 vCPUs, summing to 2.3 h.", "r²SCAN DFPT permittivity and Born charges with their ground state (40 atoms, 24 k-points, further k-points of its own for the field's response): 2.1 min on 16 vCPUs (Intel Xeon).", "phono3py and FourPhonon, phonon Boltzmann transport with three-phonon scattering and randomly sampled four-phonon processes, after a fit of force constants to given forces (40 atoms, 150 three-phonon q-points): 60 min on 16 vCPUs (Intel Xeon).", "Together these used 53 vCPU-hours."]}}